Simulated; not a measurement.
{"series": "Local modes of C_As(-1) across hosts", "what_changes": "the host", "about": "These values are gathered from the members' own records, and the series may have further members that aren't given here. A pair of members is compared in the methods that have both. The methods disagree on it if two put it in opposite orders, each by more than any stated margin, and it's otherwise too close to tell if one is within that margin. Signs are counted likewise. A percentage is null where the mean size is within the margin. Agreement between methods doesn't show that they're right.", "quantities": [{"quantity": "the harmonic wavenumber of the highest local vibrational mode of the defect's light atoms and their neighbours, in cm⁻¹", "methods_and_checks": ["Plane-wave PAW DFT in VASP, by finite displacements, in cells of 64 to 224 sites. Each method relaxes the defect itself, on one fixed lattice. A mode counts as local only outside the host's phonon bands, so a defect with none may still vibrate faster than one whose mode lies in a gap between them. Another method's value is for the mode that is highest in r²SCAN, though it may not be that method's own highest. It's r²SCAN's value times their ratio, which may be from a smaller cell or fewer k-points. A small v is a vacancy. For modes of heavier atoms, r²SCAN passed a check against 45 measured lines in semiconductors, with none in an oxide. It found no mode for one. Its harmonic values of the rest were 2.0% off on average and 9% at worst, and its changes between defects in one host were 8% off, with the right sign in 269 of the 270 that were over 3%. HSE06 was about 2% off, and PBEsol and RPBE 3 to 4% too low."], "members": [{"member": "In₀.₅Ga₀.₅As, with In and Ga in alternate (001) planes (the real alloy is mostly random)", "note": "In r²SCAN it lies 107% above the host's phonon bands. The light atom with the largest share is C (93%), which is nearest to Ga at 2.05 Å and Ga at 2.05 Å.", "r²SCAN": 553.0, "HSE06": 561.0, "PBEsol": 548.0, "RPBE": 554.0}, {"member": "zinc-blende AlAs", "note": "In r²SCAN it lies 52% above the host's phonon bands. The light atom with the largest share is C (83%), which is nearest to Al at 2.03 Å and Al at 2.03 Å.", "r²SCAN": 613.0, "HSE06": 624.0, "PBEsol": 622.0, "RPBE": 626.0}, {"member": "zinc-blende BAs", "note": "In r²SCAN it lies 3% above the host's phonon bands, but so near them that the longest longitudinal optical waves, which the cell lacks, may reach it. The light atom with the largest share is C (56%), which is nearest to B at 1.73 Å and B at 1.73 Å.", "r²SCAN": 751.0, "HSE06": 770.0, "PBEsol": 750.0, "RPBE": 756.0}, {"member": "zinc-blende GaAs", "note": "In r²SCAN it lies 97% above the host's phonon bands. The light atom with the largest share is C (94%), which is nearest to Ga at 2.06 Å and Ga at 2.06 Å.", "r²SCAN": 561.0, "HSE06": 570.0, "PBEsol": 554.0, "RPBE": 560.0}], "agreement": {"margin": 10.0, "all methods": {"on_each_member's_sign": {"agree": 4, "disagree": 0}, "on_each_pair's_order": {"agree": 5, "disagree": 0, "too_close_to_tell": 1}}, "HSE06 against r²SCAN": {"on_each_member's_sign": {"agree": 4, "disagree": 0}, "on_each_pair's_order": {"agree": 5, "disagree": 0, "too_close_to_tell": 1}, "mean_difference": 11.8, "mean_absolute_difference_as_percent_of_the_mean_size": 1.9, "mean_absolute_difference_in_changes_between_members_as_percent_of_their_mean_size": 5.4}, "PBEsol against r²SCAN": {"on_each_member's_sign": {"agree": 4, "disagree": 0}, "on_each_pair's_order": {"agree": 5, "disagree": 0, "too_close_to_tell": 1}, "mean_difference": -1.0, "mean_absolute_difference_as_percent_of_the_mean_size": 0.9, "mean_absolute_difference_in_changes_between_members_as_percent_of_their_mean_size": 8.0}, "RPBE against r²SCAN": {"on_each_member's_sign": {"agree": 4, "disagree": 0}, "on_each_pair's_order": {"agree": 5, "disagree": 0, "too_close_to_tell": 1}, "mean_difference": 4.5, "mean_absolute_difference_as_percent_of_the_mean_size": 0.8, "mean_absolute_difference_in_changes_between_members_as_percent_of_their_mean_size": 7.1}}}]}